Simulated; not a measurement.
{"series": "Adsorption of the hydrogen halides on Si(111), with one H on each top Si atom, beyond DFT", "what_changes": "the halogen", "about": "These values are gathered from the members' own records, and the series may have further members that aren't given here. A pair of members is compared in the methods that have both. The methods disagree on it if two put it in opposite orders, each by more than any stated margin, and it's otherwise too close to tell if one is within that margin. Signs are counted likewise. A percentage is null where the mean size is within the margin. Agreement between methods doesn't show that they're right.", "quantities": [{"quantity": "adsorption energy, in eV", "methods_and_checks": ["Plane-wave PAW DFT, with one adsorbate in a periodic slab's cell. A learned potential proposed the poses, r²SCAN+rVV10 relaxed the best, and the other functionals took its lowest structure, which they relaxed again on metals and left as it was elsewhere, so another form may be lower in them. Each value is for the lowest structure found in which the adsorbate stays whole, counted from the clean slab and the free adsorbate, and is negative for binding. A member that reacted in every start, or in effect in its lowest structure, is missing. Reactions weren't searched for and no barrier was calculated, so a member with no remark on a lower product may be only metastable too. Members can also differ in their cell, as each one's coverage shows, and unlike surfaces in their slab's thickness and in how fully they're ended. The methods beyond DFT are single points on r²SCAN+rVV10's structures. The RPA takes the whole slab and PBEsol's orbitals, and rSE adds renormalised single excitations. A CCSD(T)-corrected value is RPA+rSE's on the slab, or failing that r²SCAN+rVV10's, plus CCSD(T)'s difference from it on a capped cluster."], "members": [{"member": "HF", "note": "0.9 per nm²; no bond to the surface; in r²SCAN+rVV10 its class is unchecked against measurements; in CCSD(T) its class is unchecked against measurements", "CCSD(T)-corrected": -0.08, "RPA+rSE": -0.12, "RPA": -0.04, "r²SCAN+rVV10": -0.14, "rev-vdW-DF2": -0.13, "RPBE-D3": -0.11, "HSE06-D3": -0.13, "ωB97M-V": -0.11}, {"member": "HCl", "note": "0.9 per nm²; no bond to the surface; in r²SCAN+rVV10 its class is unchecked against measurements; in CCSD(T) its class is unchecked against measurements", "CCSD(T)-corrected": -0.11, "RPA+rSE": -0.11, "RPA": -0.07, "r²SCAN+rVV10": -0.12, "rev-vdW-DF2": -0.13, "RPBE-D3": -0.14, "HSE06-D3": -0.17, "ωB97M-V": -0.12}, {"member": "HBr", "note": "0.9 per nm²; no bond to the surface; in r²SCAN+rVV10 its class is unchecked against measurements; in CCSD(T) its class is unchecked against measurements", "CCSD(T)-corrected": -0.13, "RPA+rSE": -0.12, "RPA": -0.08, "r²SCAN+rVV10": -0.13, "rev-vdW-DF2": -0.14, "RPBE-D3": -0.15, "HSE06-D3": -0.2, "ωB97M-V": -0.13}], "agreement": {"margin": 0.05, "all methods": {"on_each_member's_sign": {"agree": 2, "disagree": 0, "too_close_to_tell": 1}, "on_each_pair's_order": {"agree": 0, "disagree": 0, "too_close_to_tell": 3}}, "RPA+rSE against CCSD(T)-corrected": {"on_each_member's_sign": {"agree": 3, "disagree": 0}, "on_each_pair's_order": {"agree": 0, "disagree": 0, "too_close_to_tell": 3}, "mean_difference": -0.01, "mean_absolute_difference_as_percent_of_the_mean_size": 15.6, "mean_absolute_difference_in_changes_between_members_as_percent_of_their_mean_size": null}, "RPA against CCSD(T)-corrected": {"on_each_member's_sign": {"agree": 2, "disagree": 0, "too_close_to_tell": 1}, "on_each_pair's_order": {"agree": 0, "disagree": 0, "too_close_to_tell": 3}, "mean_difference": 0.0433, "mean_absolute_difference_as_percent_of_the_mean_size": 40.6, "mean_absolute_difference_in_changes_between_members_as_percent_of_their_mean_size": null}, "r²SCAN+rVV10 against CCSD(T)-corrected": {"on_each_member's_sign": {"agree": 3, "disagree": 0}, "on_each_pair's_order": {"agree": 0, "disagree": 0, "too_close_to_tell": 3}, "mean_difference": -0.0233, "mean_absolute_difference_as_percent_of_the_mean_size": 21.9, "mean_absolute_difference_in_changes_between_members_as_percent_of_their_mean_size": null}, "rev-vdW-DF2 against CCSD(T)-corrected": {"on_each_member's_sign": {"agree": 3, "disagree": 0}, "on_each_pair's_order": {"agree": 0, "disagree": 0, "too_close_to_tell": 3}, "mean_difference": -0.0267, "mean_absolute_difference_as_percent_of_the_mean_size": 25.0, "mean_absolute_difference_in_changes_between_members_as_percent_of_their_mean_size": null}, "RPBE-D3 against CCSD(T)-corrected": {"on_each_member's_sign": {"agree": 3, "disagree": 0}, "on_each_pair's_order": {"agree": 0, "disagree": 0, "too_close_to_tell": 3}, "mean_difference": -0.0267, "mean_absolute_difference_as_percent_of_the_mean_size": 25.0, "mean_absolute_difference_in_changes_between_members_as_percent_of_their_mean_size": null}, "HSE06-D3 against CCSD(T)-corrected": {"on_each_member's_sign": {"agree": 3, "disagree": 0}, "on_each_pair's_order": {"agree": 0, "disagree": 0, "too_close_to_tell": 3}, "mean_difference": -0.06, "mean_absolute_difference_as_percent_of_the_mean_size": 56.3, "mean_absolute_difference_in_changes_between_members_as_percent_of_their_mean_size": null}, "ωB97M-V against CCSD(T)-corrected": {"on_each_member's_sign": {"agree": 3, "disagree": 0}, "on_each_pair's_order": {"agree": 0, "disagree": 0, "too_close_to_tell": 3}, "mean_difference": -0.0133, "mean_absolute_difference_as_percent_of_the_mean_size": 12.5, "mean_absolute_difference_in_changes_between_members_as_percent_of_their_mean_size": null}}}]}